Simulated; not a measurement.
{"material": "Fm-3m Al(111) on Pnnm InS(101)", "family": "metals on semiconductors and insulators", "design": {"substrate": "InS", "film": "Al", "fit": 1}, "method": "One abrupt interface between two stoichiometric slabs in vacuum, at 0 K, with the film strained to the substrate. Indices are on the axes of each space group's standard setting. Each crystal was relaxed beforehand in r²SCAN+rVV10 in VASP. The learned potential PET-MAD ranked its faces and endings, and with D3 chose the arrangement, and but for magnetic metals and some other magnets set the film's thinning and inner displacements and each slab's far face, which DFT holds as they are. r²SCAN+rVV10 in our DFT code (PAW, 480 eV, dipole correction) relaxed up to 6 Å on each side of the interface, and the same atoms of each slab alone, for up to three pairs of endings. The values are those of the pair with the highest work of separation less the cost of its two cuts, which is the potential's less what the bare slabs gain in DFT. Band edges are those of the unstrained bulk crystals in HSE06, plus any spin–orbit shift from r²SCAN in VASP, lined up by the atoms' potentials in each slab's middle, and followed to the interface along any field there.", "check_against_measurements": {"summary": "The barriers were compared with published measurements on 249 pairs, whatever face was measured and with a pair's two barriers related by its measured gap, and were 0.45 eV off for electrons and 0.53 for holes (root mean square), with the largest misses on wide gaps. Their differences between two substrates under one metal beat predicting none, though for electrons only narrowly without the gaps of over 5 eV, but those between two metals on one substrate didn't: they were 0.44 eV off against 0.38, though 70% of those measured at 0.2 eV or more had the right sign. The works were compared with those of 62 pairs, mostly from liquid drops on ceramics or glass and then raised by 28% (the median by which the solid metals' calculated surface energies exceed their liquids' measured surface tensions), and were 0.76 J/m² too high on average, most of all on nitrides, SiC and diamond, and their differences were worse than predicting none (1.04 against 0.54 J/m²). The dipole is unchecked. Where two metals' barriers were calculated to differ by 0.65 eV or more, the measured difference was typically a third of that, so a ranking of metals is the calculation's, and may not hold in real contacts. The 25 electron barriers that were calculated at 0.6 eV or less, with 1.5 eV or more for holes, were 0.5 eV too low on average. About a fifth of the library was added after this comparison: most of its magnets, ordered alloys and semimetals, every crystal of over 24 atoms, and those with Pr, Nd or a noble gas. Eleven electron barriers with those metals, seven of them Cr's, were then 0.77 eV off, or 0.43 without Cr on BN, which was 2.2 eV too low. Three more were stopped unfinished.", "properties": {"electron barrier": {"bar": "missed, with an error in a change of substrate of 0.63 eV, against a bar of 0.40 and 1.31 for predicting no change", "least_change_taken_as_resolved": "0.65 eV"}, "hole barrier": {"bar": "missed, with an error in a change of substrate of 0.80 eV, against a bar of 0.40 and 1.71 for predicting no change", "least_change_taken_as_resolved": "0.8 eV"}}, "failed": {"a barrier's change between two metals on one substrate": "an error of 0.44 eV, against a bar of 0.40 and 0.38 for predicting no change", "work of separation": "an error in a change of 1.04 J/m², against a bar of 0.45 and 0.54 for predicting no change"}}, "known_limit": "Against measurements of liquid metals on crystals with a gap, this method's works of separation did worse than predicting no change. They are those of ideal, clean faces, and can be many times the measured ones, above all on diamond, SiC and nitrides.", "warnings": ["Nothing tests how far the two crystals would react in time, or whether this interface could be grown. Other faces, endings or oxygen contents can give very different values."], "substrate": {"formula": "InS", "space_group": "Pnnm", "lattice_lengths_A": [4.488, 10.7, 3.954], "face": "(101)", "cells_in_the_ending": 1, "outer_planes_before_relaxing": "In₂, S₄ at 0.4 Å, In₂ at 0.7 Å, In₂ at 3.0 Å", "on_the_relaxed_bare_face": "each element's outermost atom lies at a depth of 0.0 Å for S and 0.2 Å for In", "hse06_gap_eV": 1.89, "r2scan_rvv10_gap_without_spin_orbit_coupling_eV": 1.48, "spin_orbit_coupling_included": true, "bare_ionisation_energy_eV": 5.74, "bare_electron_affinity_eV": 3.86}, "film": {"formula": "Al", "space_group": "Fm-3m", "lattice_lengths_A": [3.978, 3.978, 3.978], "face": "(111)", "cells_in_the_ending": 1, "outer_planes_before_relaxing": "Al, Al at 2.3 Å", "note": "The lattice lengths are the unstrained crystal's, and the bare levels the strained film's.", "bare_work_function_eV": 4.07}, "fit": "19 cells of Al(111) on 2 of InS(101), with [5-3-2] along [10-1], in 128.0 Å² and 242 atoms; the film is strained by +0.8% and −2.4% in the plane and +0.9% along its normal", "values": {"electron_barrier_eV": 0.65, "hole_barrier_eV": 1.24, "work_of_separation_J_per_m2": 0.82, "shortest_distance_across_A": 2.36, "interface_dipole_eV": -0.44}, "standard_errors": {}, "definitions": {"electron_barrier_eV": "The substrate's conduction edge less the Fermi level.", "hole_barrier_eV": "The Fermi level less the substrate's valence edge.", "work_of_separation_J_per_m2": "The energy to part the interface into two relaxed slabs, with the film still strained.", "shortest_distance_across_A": "The shortest distance between an atom of the substrate and one of the film.", "interface_dipole_eV": "How far joining raises the film's levels against the substrate's, from where a common vacuum level puts them."}, "search": ["the learned potential PET-MAD, with D3's dispersion, relaxed 32 placings, and has a work of separation of 0.99 J/m² for this one", "InS ends, before relaxing and in one cell of its face, in In₂, S₄ at 0.4 Å, In₂ at 0.7 Å, In₂ at 3.0 Å"], "other_endings": [], "bonding": "shortest distance across 2.36 Å (Al–S, the film's atom first); contacts within 1.17 times their covalent radii and 0.7 Å of both atoms' shortest: Al–S 3.9 per nm² at 2.36–2.56 Å, Al–In 3.1 per nm² at 2.76–2.87 Å", "structure": {"cell_A": [[-11.963, 0.0, 0.0], [-5.981, -10.7, 0.0], [0.0, 0.0, 50.4]], "symbols": "In In S S S S In In In In S S S S In In In In S S S S In In In In S S S S In In In In S S S S In In In In S S S S In In In In S S S S In In In In S S S S In In In In S S S S In In In In S S S S In In In In S S S S In In In In S S S S In In In In S S S S In In In In S S S S In In In In S S S S In In In In S S S S In In Al Al Al Al Al Al Al Al Al Al Al Al Al Al Al Al Al Al Al Al Al Al Al Al Al Al Al Al Al Al Al Al Al Al Al Al Al Al Al Al Al Al Al Al Al Al Al Al Al Al Al Al Al Al Al Al Al Al Al Al Al Al Al Al Al Al Al Al Al Al Al Al Al Al Al Al Al Al Al Al Al Al Al Al Al Al Al Al Al Al Al Al Al Al Al Al Al Al Al Al Al Al Al Al Al Al Al Al Al Al Al Al Al Al", "substrate_atoms": 128, "positions_from_the_learned_potential_A": [[-5.7, -1.2, 7.72], [-8.69, -4.14, 7.72], [-11.37, -6.91, 7.47], [-8.38, -9.14, 7.52], [-11.23, -3.67, 7.59], [-8.23, -1.67, 7.59], [-10.83, -9.24, 7.89], [-7.83, -6.8, 7.88], [-8.53, -1.21, 10.12], [-11.53, -4.14, 10.11], [-8.21, -6.91, 10.48], [-11.2, -9.13, 10.48], [-8.09, -3.69, 10.49], [-11.08, -1.66, 10.49], [-7.76, -9.34, 10.77], [-10.74, -6.7, 10.78], [-11.27, -1.28, 13.05], [-8.28, -4.07, 13.05], [-10.92, -6.99, 13.36], [-7.93, -9.06, 13.36], [-10.79, -3.71, 13.47], [-7.8, -1.64, 13.47], [-10.43, -9.42, 13.79], [-7.44, -6.62, 13.79], [-7.91, -1.28, 16.01], [-10.9, -4.07, 16.01], [-7.55, -6.99, 16.33], [-10.54, -9.06, 16.33], [-7.42, -3.71, 16.44], [-10.41, -1.64, 16.44], [-7.07, -9.42, 16.75], [-10.06, -6.62, 16.75], [-10.52, -1.28, 18.98], [-7.53, -4.07, 18.98], [-10.16, -6.99, 19.3], [-7.17, -9.06, 19.3], [-10.04, -3.71, 19.41], [-7.05, -1.64, 19.41], [-9.68, -9.42, 19.72], [-6.69, -6.62, 19.72], [-7.15, -1.28, 21.95], [-10.14, -4.07, 21.95], [-6.8, -6.99, 22.26], [-9.79, -9.06, 22.26], [-6.67, -3.71, 22.37], [-9.66, -1.64, 22.37], [-6.31, -9.42, 22.69], [-9.3, -6.62, 22.69], [-9.76, -1.25, 24.9], [-6.78, -4.06, 24.94], [-9.42, -6.95, 25.23], [-6.45, -9.09, 25.21], [-9.25, -3.64, 25.53], [-6.26, -1.64, 25.45], [-8.96, -9.4, 25.64], [-11.92, -6.62, 25.67], [-6.13, -1.34, 28.01], [-9.4, -4.12, 28.07], [-6.0, -7.04, 28.17], [-9.06, -9.13, 28.2], [-11.91, -3.56, 28.4], [-8.61, -1.87, 29.2], [-11.58, -9.36, 28.76], [-8.46, -6.71, 28.85], [-11.68, -1.2, 7.72], [-2.71, -4.14, 7.72], [-5.39, -6.91, 7.47], [-14.36, -9.14, 7.52], [-5.24, -3.67, 7.59], [-2.25, -1.67, 7.59], [-16.81, -9.24, 7.89], [-13.81, -6.8, 7.88], [-2.55, -1.21, 10.12], [-5.55, -4.14, 10.11], [-14.19, -6.91, 10.48], [-5.22, -9.13, 10.48], [-2.11, -3.69, 10.49], [-5.1, -1.66, 10.49], [-13.74, -9.34, 10.77], [-4.76, -6.7, 10.78], [-5.29, -1.28, 13.05], [-2.3, -4.07, 13.05], [-4.94, -6.99, 13.36], [-13.91, -9.06, 13.36], [-4.81, -3.71, 13.47], [-1.82, -1.64, 13.47], [-16.41, -9.42, 13.79], [-13.42, -6.62, 13.79], [-1.93, -1.28, 16.01], [-4.92, -4.07, 16.01], [-13.53, -6.99, 16.33], [-16.52, -9.06, 16.33], [-13.4, -3.71, 16.44], [-4.43, -1.64, 16.44], [-13.05, -9.42, 16.75], [-4.08, -6.62, 16.75], [-4.54, -1.28, 18.98], [-13.51, -4.07, 18.98], [-4.18, -6.99, 19.3], [-13.16, -9.06, 19.3], [-4.06, -3.71, 19.41], [-1.07, -1.64, 19.41], [-15.66, -9.42, 19.72], [-12.67, -6.62, 19.72], [-1.17, -1.28, 21.95], [-4.16, -4.07, 21.95], [-12.78, -6.99, 22.26], [-15.77, -9.06, 22.26], [-12.65, -3.71, 22.37], [-3.68, -1.64, 22.37], [-12.3, -9.42, 22.69], [-15.29, -6.62, 22.69], [-3.78, -1.28, 24.91], [-12.72, -4.07, 24.9], [-15.41, -6.96, 25.21], [-12.39, -9.07, 25.23], [-3.27, -3.73, 25.27], [-12.28, -1.61, 25.27], [-14.91, -9.4, 25.62], [-5.96, -6.65, 25.64], [-12.45, -1.17, 27.77], [-3.28, -4.19, 27.76], [-12.03, -6.9, 28.21], [-14.96, -9.17, 28.13], [-5.73, -3.81, 28.51], [-2.94, -1.72, 28.34], [-5.48, -9.46, 28.81], [-14.55, -6.71, 28.83], [-10.47, -5.82, 42.93], [-8.88, -5.63, 40.6], [-9.8, -4.31, 38.29], [-10.43, -5.81, 35.97], [-8.84, -5.62, 33.69], [-9.84, -4.33, 31.47], [-15.19, -6.38, 42.93], [-13.6, -6.19, 40.6], [-14.53, -4.87, 38.29], [-15.16, -6.37, 35.97], [-13.56, -6.17, 33.64], [-14.53, -4.71, 31.32], [-12.67, -7.51, 42.93], [-11.08, -7.32, 40.6], [-12.01, -6.0, 38.29], [-12.64, -7.5, 35.97], [-11.05, -7.31, 33.7], [-12.01, -5.99, 31.32], [-7.95, -6.95, 42.93], [-6.36, -6.76, 40.6], [-7.28, -5.43, 38.29], [-7.91, -6.93, 35.97], [-6.31, -6.74, 33.67], [-7.29, -5.39, 31.41], [-5.43, -8.07, 42.93], [-15.8, -7.88, 40.6], [-4.77, -6.56, 38.29], [-5.4, -8.06, 35.97], [-15.77, -7.85, 33.68], [-4.77, -6.49, 31.34], [-14.88, -9.2, 42.93], [-13.29, -9.01, 40.6], [-14.21, -7.69, 38.29], [-14.84, -9.19, 35.97], [-13.25, -9.01, 33.72], [-14.22, -7.67, 31.43], [-10.15, -8.63, 42.93], [-8.56, -8.45, 40.6], [-9.49, -7.12, 38.29], [-10.12, -8.62, 35.97], [-8.52, -8.45, 33.67], [-9.46, -7.14, 31.41], [-7.64, -9.76, 42.93], [-6.04, -9.57, 40.6], [-6.97, -8.25, 38.29], [-7.6, -9.75, 35.97], [-6.0, -9.57, 33.66], [-6.91, -8.3, 31.39], [-11.1, -0.19, 42.93], [-15.49, -10.7, 40.6], [-16.41, -9.38, 38.29], [-11.06, -0.18, 35.97], [-9.47, -0.01, 33.7], [-16.38, -9.43, 31.42], [-8.58, -1.31, 42.93], [-6.99, -1.12, 40.6], [-13.9, -10.5, 38.29], [-8.54, -1.3, 35.97], [-6.94, -1.14, 33.67], [-13.85, -10.47, 31.46], [-12.36, -10.32, 42.93], [-10.77, -10.13, 40.6], [-11.69, -8.81, 38.29], [-12.32, -10.31, 35.97], [-10.71, -10.14, 33.65], [-11.66, -8.81, 31.44], [-3.86, -0.75, 42.93], [-2.27, -0.56, 40.6], [-9.17, -9.94, 38.29], [-3.82, -0.74, 35.97], [-2.23, -0.57, 33.64], [-9.1, -9.98, 31.28], [-1.34, -1.88, 42.93], [-11.71, -1.69, 40.6], [-0.67, -0.36, 38.29], [-1.3, -1.87, 35.97], [-11.68, -1.7, 33.66], [-0.65, -0.52, 31.35], [-10.78, -3.0, 42.93], [-9.19, -2.81, 40.6], [-10.12, -1.49, 38.29], [-10.75, -2.99, 35.97], [-9.14, -2.78, 33.61], [-10.11, -1.54, 31.24], [-6.06, -2.44, 42.93], [-4.47, -2.25, 40.6], [-5.4, -0.93, 38.29], [-6.03, -2.43, 35.97], [-4.42, -2.27, 33.63], [-5.33, -1.0, 31.39], [-3.54, -3.57, 42.93], [-1.95, -3.38, 40.6], [-2.88, -2.05, 38.29], [-3.51, -3.56, 35.97], [-1.91, -3.34, 33.62], [-2.84, -2.01, 30.68], [-12.99, -4.69, 42.93], [-11.4, -4.5, 40.6], [-12.32, -3.18, 38.29], [-12.95, -4.68, 35.97], [-11.39, -4.49, 33.68], [-12.24, -3.26, 30.7], [-8.27, -4.13, 42.93], [-6.67, -3.94, 40.6], [-7.6, -2.62, 38.29], [-8.23, -4.12, 35.97], [-6.62, -3.93, 33.68], [-7.57, -2.64, 31.22], [-5.75, -5.26, 42.93], [-4.16, -5.07, 40.6], [-5.08, -3.74, 38.29], [-5.71, -5.25, 35.97], [-4.11, -5.04, 33.63], [-5.12, -3.74, 30.79]], "relaxed_positions_A": [[-5.7, -1.2, 7.72], [-8.69, -4.14, 7.72], [-11.37, -6.91, 7.47], [-8.38, -9.14, 7.52], [-11.23, -3.67, 7.59], [-8.23, -1.67, 7.59], [-10.83, -9.24, 7.89], [-7.83, -6.8, 7.88], [-8.53, -1.21, 10.12], [-11.53, -4.14, 10.11], [-8.21, -6.91, 10.48], [-11.2, -9.13, 10.48], [-8.09, -3.69, 10.49], [-11.08, -1.66, 10.49], [-7.76, -9.34, 10.77], [-10.74, -6.7, 10.78], [-11.27, -1.28, 13.05], [-8.28, -4.07, 13.05], [-10.92, -6.99, 13.36], [-7.93, -9.06, 13.36], [-10.79, -3.71, 13.47], [-7.8, -1.64, 13.47], [-10.43, -9.42, 13.79], [-7.44, -6.62, 13.79], [-7.91, -1.28, 16.01], [-10.9, -4.07, 16.01], [-7.55, -6.99, 16.33], [-10.54, -9.06, 16.33], [-7.42, -3.71, 16.44], [-10.41, -1.64, 16.44], [-7.07, -9.42, 16.75], [-10.06, -6.62, 16.75], [-10.52, -1.28, 18.98], [-7.53, -4.07, 18.98], [-10.16, -6.99, 19.3], [-7.17, -9.06, 19.3], [-10.04, -3.71, 19.41], [-7.05, -1.64, 19.41], [-9.68, -9.42, 19.72], [-6.69, -6.62, 19.72], [-7.15, -1.28, 21.95], [-10.14, -4.07, 21.95], [-6.8, -6.99, 22.26], [-9.79, -9.06, 22.26], [-6.67, -3.71, 22.37], [-9.66, -1.64, 22.37], [-6.31, -9.42, 22.69], [-9.3, -6.62, 22.69], [-9.79, -1.24, 24.89], [-6.79, -4.08, 24.93], [-9.41, -6.96, 25.22], [-6.44, -9.07, 25.21], [-9.27, -3.63, 25.5], [-6.28, -1.67, 25.45], [-8.95, -9.4, 25.64], [-11.91, -6.63, 25.64], [-6.13, -1.33, 28.01], [-9.42, -4.13, 28.03], [-5.98, -7.04, 28.18], [-9.01, -9.11, 28.17], [-11.9, -3.54, 28.44], [-8.61, -1.94, 29.21], [-11.51, -9.36, 28.76], [-8.45, -6.69, 28.81], [-11.68, -1.2, 7.72], [-2.71, -4.14, 7.72], [-5.39, -6.91, 7.47], [-14.36, -9.14, 7.52], [-5.24, -3.67, 7.59], [-2.25, -1.67, 7.59], [-16.81, -9.24, 7.89], [-13.81, -6.8, 7.88], [-2.55, -1.21, 10.12], [-5.55, -4.14, 10.11], [-14.19, -6.91, 10.48], [-5.22, -9.13, 10.48], [-2.11, -3.69, 10.49], [-5.1, -1.66, 10.49], [-13.74, -9.34, 10.77], [-4.76, -6.7, 10.78], [-5.29, -1.28, 13.05], [-2.3, -4.07, 13.05], [-4.94, -6.99, 13.36], [-13.91, -9.06, 13.36], [-4.81, -3.71, 13.47], [-1.82, -1.64, 13.47], [-16.41, -9.42, 13.79], [-13.42, -6.62, 13.79], [-1.93, -1.28, 16.01], [-4.92, -4.07, 16.01], [-13.53, -6.99, 16.33], [-16.52, -9.06, 16.33], [-13.4, -3.71, 16.44], [-4.43, -1.64, 16.44], [-13.05, -9.42, 16.75], [-4.08, -6.62, 16.75], [-4.54, -1.28, 18.98], [-13.51, -4.07, 18.98], [-4.18, -6.99, 19.3], [-13.16, -9.06, 19.3], [-4.06, -3.71, 19.41], [-1.07, -1.64, 19.41], [-15.66, -9.42, 19.72], [-12.67, -6.62, 19.72], [-1.17, -1.28, 21.95], [-4.16, -4.07, 21.95], [-12.78, -6.99, 22.26], [-15.77, -9.06, 22.26], [-12.65, -3.71, 22.37], [-3.68, -1.64, 22.37], [-12.3, -9.42, 22.69], [-15.29, -6.62, 22.69], [-3.79, -1.27, 24.91], [-12.75, -4.08, 24.89], [-15.4, -6.99, 25.21], [-12.38, -9.07, 25.22], [-3.3, -3.72, 25.26], [-12.31, -1.63, 25.26], [-14.89, -9.42, 25.64], [-5.95, -6.64, 25.65], [-12.46, -1.16, 27.76], [-3.29, -4.2, 27.76], [-11.97, -6.92, 28.16], [-14.91, -9.16, 28.15], [-5.72, -3.79, 28.51], [-2.93, -1.74, 28.36], [-5.44, -9.46, 28.79], [-14.46, -6.7, 28.79], [-10.47, -5.79, 43.01], [-8.88, -5.6, 40.68], [-9.8, -4.28, 38.37], [-10.43, -5.78, 36.05], [-8.84, -5.62, 33.76], [-9.83, -4.34, 31.51], [-15.19, -6.35, 43.01], [-13.6, -6.16, 40.68], [-14.52, -4.84, 38.37], [-15.15, -6.34, 36.05], [-13.57, -6.15, 33.72], [-14.53, -4.75, 31.35], [-12.67, -7.48, 43.01], [-11.08, -7.29, 40.68], [-12.0, -5.97, 38.37], [-12.63, -7.47, 36.05], [-11.06, -7.29, 33.77], [-12.01, -5.99, 31.39], [-7.95, -6.92, 43.01], [-6.36, -6.73, 40.68], [-7.28, -5.4, 38.37], [-7.91, -6.91, 36.05], [-6.31, -6.72, 33.75], [-7.28, -5.42, 31.45], [-5.43, -8.04, 43.01], [-15.8, -7.85, 40.68], [-4.76, -6.53, 38.37], [-5.39, -8.03, 36.05], [-15.77, -7.84, 33.75], [-4.78, -6.52, 31.38], [-14.87, -9.17, 43.01], [-13.28, -8.98, 40.68], [-14.21, -7.66, 38.37], [-14.84, -9.16, 36.05], [-13.25, -9.0, 33.78], [-14.21, -7.67, 31.45], [-10.15, -8.61, 43.01], [-8.56, -8.42, 40.68], [-9.49, -7.09, 38.37], [-10.12, -8.6, 36.05], [-8.52, -8.44, 33.74], [-9.48, -7.14, 31.45], [-7.63, -9.73, 43.01], [-6.04, -9.54, 40.68], [-6.97, -8.22, 38.37], [-7.6, -9.72, 36.05], [-6.0, -9.57, 33.72], [-6.94, -8.31, 31.42], [-11.1, -0.16, 43.01], [-15.49, -10.67, 40.68], [-16.41, -9.35, 38.37], [-11.06, -0.15, 36.05], [-9.47, -0.0, 33.76], [-16.38, -9.4, 31.45], [-8.58, -1.29, 43.01], [-6.99, -1.1, 40.68], [-13.89, -10.47, 38.37], [-8.54, -1.28, 36.05], [-6.94, -1.13, 33.74], [-13.86, -10.46, 31.5], [-12.36, -10.3, 43.01], [-10.76, -10.11, 40.68], [-11.69, -8.78, 38.37], [-12.32, -10.29, 36.05], [-10.72, -10.14, 33.73], [-11.68, -8.81, 31.46], [-3.86, -0.72, 43.01], [-2.26, -0.53, 40.68], [-9.17, -9.91, 38.37], [-3.82, -0.71, 36.05], [-2.24, -0.57, 33.71], [-9.13, -9.98, 31.37], [-1.34, -1.85, 43.01], [-11.71, -1.66, 40.68], [-0.67, -0.34, 38.37], [-1.3, -1.84, 36.05], [-11.67, -1.7, 33.71], [-0.65, -0.46, 31.39], [-10.78, -2.98, 43.01], [-9.19, -2.79, 40.68], [-10.12, -1.46, 38.37], [-10.75, -2.96, 36.05], [-9.13, -2.78, 33.68], [-10.09, -1.51, 31.25], [-6.06, -2.41, 43.01], [-4.47, -2.22, 40.68], [-5.39, -0.9, 38.37], [-6.02, -2.4, 36.05], [-4.41, -2.27, 33.68], [-5.35, -1.0, 31.43], [-3.54, -3.54, 43.01], [-1.95, -3.35, 40.68], [-2.87, -2.03, 38.37], [-3.5, -3.53, 36.05], [-1.9, -3.33, 33.66], [-2.85, -2.0, 30.71], [-12.98, -4.66, 43.01], [-11.39, -4.47, 40.68], [-12.32, -3.15, 38.37], [-12.95, -4.65, 36.05], [-11.38, -4.48, 33.75], [-12.23, -3.25, 30.76], [-8.26, -4.1, 43.01], [-6.67, -3.91, 40.68], [-7.6, -2.59, 38.37], [-8.23, -4.09, 36.05], [-6.61, -3.91, 33.73], [-7.58, -2.65, 31.26], [-5.74, -5.23, 43.01], [-4.15, -5.04, 40.68], [-5.08, -3.72, 38.37], [-5.71, -5.22, 36.05], [-4.12, -5.02, 33.7], [-5.12, -3.77, 30.81]], "largest_force_eV_per_A": 0.012}, "run_times": ["structure search with the learned potential PET-MAD and D3 (242 atoms): 470 s on 16 vCPUs (AMD EPYC).", "r²SCAN+rVV10 potentials and edges of a bulk crystal in our DFT code (8 atoms): 10 s on 16 vCPUs (Intel Xeon).", "HSE06 band edges of a bulk crystal in our DFT code (8 atoms): 8 s on 16 vCPUs (AMD EPYC).", "r²SCAN+rVV10 relaxation of a slab in our DFT code, 3 runs (114 to 242 atoms): 70 to 912 s each on 16 vCPUs (Intel Xeon).", "r²SCAN+rVV10 single point of a slab in our DFT code (242 atoms): 420 s on 60 vCPUs (AMD EPYC).", "r²SCAN+rVV10 single point of a slab in our DFT code, 2 runs (114 to 128 atoms): 67 to 580 s each on 16 vCPUs (Intel Xeon)."]}